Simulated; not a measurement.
{"formula": "VS2", "space_group": "P6_3/mmc", "property": "Bader charges", "method": {"name": "r²SCAN+rVV10, with Bader's analysis of the density", "program": "our DFT code", "known_error": "In our tests on over 100 crystals, our DFT code's and VASP's mean charges of an element differed by 0.01 e in the median, and by about 0.3 e at most, in perchlorates, where our DFT code's match a calculation with all the electrons."}, "notes": ["A Bader charge is not an oxidation state: in a salt it's usually smaller, and in an alloy it also counts how the atoms share the space.", "Our own script averages the atoms' charges, and gives any maximum of the density on a bond between two like atoms of a non-metal or metalloid to those atoms.", "The remaining notes are on the crystal's structure and ground state.", "r²SCAN+rVV10 can choose the wrong magnetic order, or give one to a crystal that really has none."], "caution": "The crystal's structure or ground state is in some doubt; see the notes after the results.", "structure": {"cell": {"a": 3.177, "c": 12.077}, "sites": [["V", "2b", 0, 0, 0.25], ["S", "4f", "1/3", "2/3", 0.1275]], "relaxed_in": "r²SCAN+rVV10", "starting_structure": "a guess, made by putting other elements into a known structure and scaling its cell"}, "values": {"mean_charges_e": {"V": 1.51, "S": -0.76}, "mean_basin_volumes_Å3": {"V": 8.8, "S": 22.0}}, "ground_state": {"method": "r²SCAN+rVV10", "program": "our DFT code", "energy_above_hull_meV_per_atom": 14, "magnetic_order": "antiferromagnetic"}, "notes_on_the_results": {"notes": ["The remaining notes are on the crystal's structure and ground state.", "Calculated moments can open a gap as narrow as this crystal's in one that is really a metal, as r²SCAN's do in TaSe₂, though a real gap may also be wider."]}, "run_times": {"this_property": ["Our DFT code, r²SCAN+rVV10 single point with Bader charges (6 atoms, 1,024 k-points, spin-polarised): 71 s on 4 vCPUs (Intel Xeon)."]}}